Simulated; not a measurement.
{"material": "P6₃/m Si₃N₄(11-20) on P4₂/mnm TiO₂(110)", "family": "junctions of semiconductors and insulators", "design": {"substrate": "TiO2", "film": "Si3N4", "fit": 1}, "method": "One abrupt interface between two stoichiometric slabs in vacuum, at 0 K, with the film strained to the substrate. Indices are on the axes of each space group's standard setting. Each crystal was relaxed beforehand in r²SCAN+rVV10 in VASP. The learned potential PET-MAD ranked its faces and endings, and with D3 chose the arrangement, and but for magnetic metals and some other magnets set the film's thinning and inner displacements and each slab's far face, which DFT holds as they are. r²SCAN+rVV10 in our DFT code (PAW, 480 eV, dipole correction) relaxed up to 6 Å on each side of the interface, and the same atoms of each slab alone, for up to three pairs of endings. The values are those of the pair with the highest work of separation less the cost of its two cuts, which is the potential's less what the bare slabs gain in DFT. Band edges are those of the unstrained bulk crystals in HSE06, plus any spin–orbit shift from r²SCAN in VASP, lined up by the atoms' potentials in each slab's middle, and followed to the interface along any field there.", "check_against_measurements": {"summary": "The valence offsets were compared with published measurements on 103 pairs, whatever face was measured, and the conduction offsets on 40, many of them derived from measured gaps. They were 0.91 and 0.93 eV off (root mean square). Half of the valence offsets were within 0.38 eV, but 19 missed by over 1 eV, and the worst by 3.9 eV. Sorted afterwards, those with a face that is said to be made neutral by a partly filled plane, or with a warning of a field, did no better than predicting no change, and those with a gap of over 6 eV were about 1.2 eV off. The work and the dipole are unchecked. About a fifth of the library was added after this comparison: most of its magnets, ordered alloys and semimetals, every crystal of over 24 atoms, and those with Pr, Nd or a noble gas.", "properties": {"valence offset": {"bar": "missed, with a mean error in a change of 0.92 eV, against a bar of 0.35 and 1.76 for predicting no change", "least_change_taken_as_resolved": "0.95 eV"}, "conduction offset": {"bar": "missed, with a mean error in a change of 0.70 eV, against a bar of 0.35 and 1.42 for predicting no change", "least_change_taken_as_resolved": "0.95 eV"}}}, "warnings": ["Nothing tests how far the two crystals would react in time, or whether this interface could be grown. Other faces, endings or oxygen contents can give very different values."], "caution": "Some of these results are doubtful; see the notes after them.", "substrate": {"formula": "TiO2", "space_group": "P4_2/mnm", "lattice_lengths_A": [4.587, 4.587, 2.957], "face": "(110)", "cells_in_the_ending": 1, "outer_planes_before_relaxing": "O, Ti₂O₂ at 1.3 Å, O at 2.5 Å", "on_the_relaxed_bare_face": "each element's outermost atom lies at a depth of 0.0 Å for O and 1.1 Å for Ti", "hse06_gap_eV": 3.37, "r2scan_rvv10_gap_without_spin_orbit_coupling_eV": 2.21, "spin_orbit_coupling_included": false, "bare_ionisation_energy_eV": 8.06, "bare_electron_affinity_eV": 4.69}, "film": {"formula": "Si3N4", "space_group": "P6_3/m", "lattice_lengths_A": [7.597, 7.597, 2.903], "face": "(11-20)", "cells_in_the_ending": 1, "outer_planes_before_relaxing": "N, Si₂N at 1.0 Å, N at 1.4 Å, SiN₂ at 2.4 Å (the cut goes through a plane of Si₂N₂, and leaves it partly filled, with N)", "on_the_relaxed_bare_face": "each element's outermost atom lies at a depth of 0.0 Å for N and 0.5 Å for Si", "note": "The lattice lengths are the unstrained crystal's, and the bare levels the strained film's.", "hse06_gap_eV": 5.79, "r2scan_rvv10_gap_without_spin_orbit_coupling_eV": 4.97, "spin_orbit_coupling_included": false, "bare_ionisation_energy_eV": 9.93, "bare_electron_affinity_eV": 4.14}, "fit": "1 cell of Si₃N₄(11-20) on 2 of TiO₂(110), with [0001] along [001], in 38.4 Å² and 142 atoms; the film is strained by +1.9% and −1.4% in the plane and +0.2% along its normal", "values": {"valence_offset_eV": -0.36, "conduction_offset_eV": 2.05, "work_of_separation_J_per_m2": 2.17, "shortest_distance_across_A": 1.65, "interface_dipole_eV": 1.51, "alignment": "straddling (type I), with the lower conduction edge in TiO₂ and the higher valence edge in TiO₂"}, "standard_errors": {}, "definitions": {"valence_offset_eV": "The film's valence edge less the substrate's.", "conduction_offset_eV": "The film's conduction edge less the substrate's.", "work_of_separation_J_per_m2": "The energy to part the interface into two relaxed slabs, with the film still strained.", "shortest_distance_across_A": "The shortest distance between an atom of the substrate and one of the film.", "interface_dipole_eV": "How far joining raises the film's levels against the substrate's, from where a common vacuum level puts them."}, "search": ["the learned potential PET-MAD, with D3's dispersion, relaxed 32 placings of 2 pairs of endings, and has a work of separation of 2.24 J/m² for this one", "TiO₂ ends, before relaxing and in one cell of its face, in O, Ti₂O₂ at 1.3 Å, O at 2.5 Å", "Si₃N₄ ends, before relaxing and in one cell of its face, in N, Si₂N at 1.0 Å, N at 1.4 Å, SiN₂ at 2.4 Å (the cut goes through a plane of Si₂N₂, and leaves it partly filled, with N)"], "other_endings": ["in the same DFT with Si₃N₄ ending in Si₂N, N at 1.1 Å, N at 1.4 Å, SiN₂ at 2.3 Å (the cut goes through a plane of Si₂N₂, and leaves it partly filled, with Si₂N), which ranks 0.68 J/m² behind: valence offset +2.31 eV, conduction offset +4.73 eV, dipole +1.30 eV and work of separation 2.06 J/m², with a bare ionisation energy of 7.05 eV for Si₃N₄ and Si–O nearest across (its joined cell's furthest atom, of O, moved 0.67 Å; less sure, for a field in a slab, charge in r²SCAN's own bands and states deep in a bare slab's gap)"], "bonding": "shortest distance across 1.65 Å (Si–O, the film's atom first); contacts within 1.17 times their covalent radii and 0.7 Å of both atoms' shortest: Si–O 2.6 per nm² at 1.65 Å, N–Ti 2.6 per nm² at 2.01 Å", "structure": {"cell_A": [[2.957, 0.0, 0.0], [0.0, 12.975, 0.0], [0.0, 0.0, 53.76]], "symbols": "O Ti Ti O O O O Ti Ti O O O O Ti Ti O O O O Ti Ti O O O O Ti Ti O O O O Ti Ti O O O O Ti Ti O O O O Ti Ti O O O O Ti Ti O O O O Ti Ti O O O O Ti Ti O O O O Ti Ti O O O N Si N Si N Si N N Si N N Si N Si Si N Si N N Si N N Si N N Si N Si Si N Si N N Si N N Si N N Si N Si Si N Si N N Si N N Si N N Si N Si Si N Si N N Si N N Si N Si N Si N", "substrate_atoms": 72, "positions_from_the_learned_potential_A": [[0.01, 12.97, 7.24], [0.0, 3.24, 8.69], [1.5, 0.0, 8.3], [1.48, 2.03, 8.37], [1.48, 4.46, 8.37], [0.0, 0.0, 9.78], [0.0, 3.24, 10.49], [0.01, 12.97, 11.63], [1.48, 3.24, 11.85], [1.48, 5.19, 11.74], [1.48, 1.3, 11.74], [0.0, 3.24, 13.02], [0.0, 0.0, 13.73], [0.0, 3.24, 15.0], [1.48, 0.0, 15.0], [1.48, 1.97, 15.0], [1.48, 4.51, 15.0], [0.0, 0.0, 16.27], [0.0, 3.24, 16.97], [0.0, 0.0, 18.24], [1.48, 3.24, 18.24], [1.48, 5.22, 18.24], [1.48, 1.27, 18.24], [0.0, 3.24, 19.51], [0.0, 0.0, 20.22], [2.9, 3.23, 21.44], [1.47, 12.91, 21.43], [1.48, 1.95, 21.52], [1.48, 4.47, 21.49], [0.0, 0.0, 22.8], [2.95, 3.25, 23.53], [0.0, 0.06, 24.63], [1.47, 3.32, 24.7], [1.47, 5.22, 24.78], [1.48, 1.31, 24.81], [2.96, 3.23, 26.11], [0.01, 6.48, 7.24], [0.0, 9.73, 8.69], [1.5, 6.49, 8.3], [1.48, 8.51, 8.37], [1.48, 10.95, 8.37], [0.0, 6.49, 9.78], [0.0, 9.73, 10.49], [0.01, 6.49, 11.63], [1.48, 9.73, 11.85], [1.48, 11.67, 11.74], [1.48, 7.79, 11.74], [0.0, 9.73, 13.02], [0.0, 6.49, 13.73], [0.0, 9.73, 15.0], [1.48, 6.49, 15.0], [1.48, 8.46, 15.0], [1.48, 11.0, 15.0], [0.0, 6.49, 16.27], [0.0, 9.73, 16.97], [0.0, 6.49, 18.24], [1.48, 9.73, 18.24], [1.48, 11.71, 18.24], [1.48, 7.76, 18.24], [0.0, 9.73, 19.51], [0.0, 6.49, 20.22], [2.95, 9.72, 21.59], [1.45, 6.51, 21.47], [1.48, 8.46, 21.52], [1.48, 11.05, 21.46], [2.96, 6.42, 22.71], [0.0, 9.87, 23.42], [0.01, 6.6, 24.67], [1.48, 9.8, 24.88], [1.48, 11.81, 24.91], [1.48, 7.79, 24.56], [0.0, 9.67, 25.94], [1.47, 2.84, 46.52], [2.95, 3.21, 45.97], [2.95, 5.1, 45.6], [1.47, 5.77, 45.12], [2.95, 9.35, 45.13], [1.47, 8.97, 44.53], [1.47, 7.15, 44.19], [2.95, 2.82, 44.13], [2.96, 1.43, 43.25], [1.48, 0.59, 43.02], [1.47, 9.41, 42.74], [2.95, 3.94, 42.87], [1.48, 4.85, 42.85], [1.48, 6.63, 42.59], [2.95, 9.83, 41.97], [2.96, 11.57, 41.74], [1.48, 12.44, 41.66], [2.95, 6.88, 41.72], [2.95, 2.7, 41.5], [1.48, 2.28, 40.55], [1.48, 0.6, 40.34], [2.95, 9.23, 40.35], [2.95, 7.52, 40.13], [1.48, 7.04, 39.33], [1.48, 2.99, 38.96], [2.95, 10.26, 38.97], [1.48, 11.18, 38.95], [1.48, 12.9, 38.75], [2.95, 3.41, 38.13], [2.96, 5.13, 37.94], [1.48, 6.05, 37.91], [2.96, 0.34, 37.92], [2.95, 9.28, 37.54], [1.48, 8.79, 36.75], [1.48, 7.08, 36.53], [2.95, 2.74, 36.54], [2.95, 1.03, 36.33], [1.48, 0.55, 35.53], [1.48, 9.48, 35.16], [2.95, 3.77, 35.16], [1.48, 4.7, 35.14], [1.48, 6.41, 34.94], [2.95, 9.9, 34.33], [2.96, 11.62, 34.13], [1.48, 12.54, 34.11], [2.96, 6.83, 34.11], [2.95, 2.79, 33.74], [1.48, 2.3, 32.94], [1.48, 0.6, 32.75], [2.95, 9.25, 32.75], [2.96, 7.57, 32.54], [1.48, 7.2, 31.58], [1.48, 2.86, 31.33], [2.95, 10.37, 31.43], [1.48, 11.23, 31.36], [1.47, 0.0, 31.11], [2.95, 3.2, 30.48], [2.96, 4.98, 30.51], [1.48, 5.81, 30.29], [2.95, 0.37, 30.32], [2.96, 9.23, 30.09], [1.48, 8.37, 29.96], [1.48, 7.0, 29.05], [2.95, 2.64, 28.89], [2.95, 0.87, 28.57], [1.47, 0.48, 27.88], [2.95, 3.8, 27.65], [1.48, 4.7, 27.83], [1.48, 6.39, 27.4], [2.96, 6.76, 26.67]], "relaxed_positions_A": [[0.01, 12.97, 7.24], [0.0, 3.24, 8.69], [1.5, 0.0, 8.3], [1.48, 2.03, 8.37], [1.48, 4.46, 8.37], [0.0, 0.0, 9.78], [0.0, 3.24, 10.49], [0.01, 12.97, 11.63], [1.48, 3.24, 11.85], [1.48, 5.19, 11.74], [1.48, 1.3, 11.74], [0.0, 3.24, 13.02], [0.0, 0.0, 13.73], [0.0, 3.24, 15.0], [1.48, 0.0, 15.0], [1.48, 1.97, 15.0], [1.48, 4.51, 15.0], [0.0, 0.0, 16.27], [0.0, 3.24, 16.97], [0.0, 0.0, 18.24], [1.48, 3.24, 18.24], [1.48, 5.22, 18.24], [1.48, 1.27, 18.24], [0.0, 3.24, 19.51], [0.0, 0.0, 20.22], [2.96, 3.24, 21.45], [1.48, 12.94, 21.44], [1.48, 1.96, 21.51], [1.48, 4.48, 21.49], [-0.0, 0.01, 22.8], [2.96, 3.25, 23.53], [-0.0, 0.06, 24.64], [1.48, 3.32, 24.71], [1.48, 5.23, 24.77], [1.48, 1.32, 24.8], [2.96, 3.23, 26.12], [0.01, 6.48, 7.24], [0.0, 9.73, 8.69], [1.5, 6.49, 8.3], [1.48, 8.51, 8.37], [1.48, 10.95, 8.37], [0.0, 6.49, 9.78], [0.0, 9.73, 10.49], [0.01, 6.49, 11.63], [1.48, 9.73, 11.85], [1.48, 11.67, 11.74], [1.48, 7.79, 11.74], [0.0, 9.73, 13.02], [0.0, 6.49, 13.73], [0.0, 9.73, 15.0], [1.48, 6.49, 15.0], [1.48, 8.46, 15.0], [1.48, 11.0, 15.0], [0.0, 6.49, 16.27], [0.0, 9.73, 16.97], [0.0, 6.49, 18.24], [1.48, 9.73, 18.24], [1.48, 11.71, 18.24], [1.48, 7.76, 18.24], [0.0, 9.73, 19.51], [0.0, 6.49, 20.22], [2.96, 9.73, 21.59], [1.48, 6.51, 21.47], [1.48, 8.46, 21.52], [1.48, 11.05, 21.45], [2.96, 6.43, 22.71], [-0.0, 9.87, 23.42], [-0.01, 6.61, 24.68], [1.48, 9.82, 24.88], [1.48, 11.82, 24.89], [1.48, 7.79, 24.58], [-0.0, 9.72, 25.95], [1.47, 2.78, 46.55], [2.95, 3.15, 45.99], [2.95, 5.04, 45.63], [1.47, 5.71, 45.15], [2.95, 9.29, 45.16], [1.47, 8.91, 44.56], [1.47, 7.09, 44.22], [2.95, 2.76, 44.15], [2.96, 1.37, 43.28], [1.48, 0.53, 43.05], [1.48, 9.35, 42.77], [2.96, 3.88, 42.9], [1.48, 4.79, 42.88], [1.48, 6.57, 42.61], [2.95, 9.77, 42.0], [2.96, 11.52, 41.76], [1.48, 12.38, 41.69], [2.96, 6.82, 41.75], [2.96, 2.65, 41.53], [1.48, 2.23, 40.57], [1.48, 0.54, 40.37], [2.95, 9.17, 40.37], [2.95, 7.46, 40.16], [1.48, 6.98, 39.36], [1.48, 2.93, 38.99], [2.95, 10.2, 39.0], [1.48, 11.13, 38.98], [1.48, 12.84, 38.78], [2.95, 3.35, 38.16], [2.96, 5.07, 37.96], [1.48, 5.99, 37.94], [2.96, 0.28, 37.94], [2.95, 9.22, 37.57], [1.48, 8.73, 36.78], [1.48, 7.03, 36.56], [2.95, 2.68, 36.57], [2.95, 0.97, 36.35], [1.48, 0.49, 35.56], [1.48, 9.42, 35.18], [2.95, 3.72, 35.19], [1.48, 4.64, 35.17], [1.48, 6.35, 34.97], [2.95, 9.84, 34.35], [2.96, 11.56, 34.16], [1.48, 12.48, 34.14], [2.96, 6.77, 34.14], [2.95, 2.73, 33.77], [1.48, 2.25, 32.97], [1.48, 0.54, 32.79], [2.95, 9.18, 32.78], [2.95, 7.5, 32.56], [1.48, 7.13, 31.6], [1.48, 2.81, 31.36], [2.95, 10.32, 31.46], [1.48, 11.17, 31.42], [1.48, -0.05, 31.13], [2.96, 3.11, 30.48], [2.96, 4.91, 30.52], [1.48, 5.72, 30.26], [2.96, 0.31, 30.35], [2.95, 9.17, 30.13], [1.48, 8.31, 29.98], [1.48, 6.95, 29.06], [2.96, 2.57, 28.89], [2.96, 0.77, 28.55], [1.48, 0.35, 27.9], [2.96, 3.75, 27.68], [1.48, 4.68, 27.87], [1.48, 6.36, 27.42], [2.96, 6.74, 26.68]], "largest_force_eV_per_A": 0.078}, "notes_on_the_results": {"warnings": ["The slab of Si₃N₄ carries a field, by which its levels are put 0.26 eV higher at the interface than in its middle. The values are less sure for that.", "Alone, the slab of Si₃N₄ has states deep in its gap, as a face that isn't fully reconstructed does. Its bare levels, the dipole and the work may therefore be far from a real surface's, and so may the line-up where the crystals hardly bond."]}, "run_times": ["structure search with the learned potential PET-MAD and D3 (142 atoms): 370 s on 16 vCPUs (Intel Xeon).", "r²SCAN+rVV10 potentials and edges of a bulk crystal in our DFT code, 2 runs (6 to 14 atoms): 4 to 7 s each on 16 vCPUs (AMD EPYC).", "HSE06 band edges of a bulk crystal in our DFT code, 2 runs (6 to 14 atoms): 6 to 12 s each on 16 vCPUs (AMD EPYC).", "r²SCAN+rVV10 relaxation of a slab in our DFT code, 5 runs (70 to 142 atoms): 45 to 615 s each on 16 vCPUs (AMD EPYC).", "r²SCAN+rVV10 single point of a slab in our DFT code, 5 runs (70 to 142 atoms): 24 to 243 s each on 16 vCPUs (AMD EPYC, Intel Xeon)."]}